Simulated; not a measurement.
{"title": "Diffusion of Ag through Ta₄N₅, as an interstitial", "series": ["Ag in conducting nitrides, between the sites", "Guests in Ta₄N₅, between the sites"], "method": "Plane-wave PAW DFT in our DFT code, in a neutral periodic cell of the ideal crystal, of fixed size, at 0 K, with no zero-point energy or spin–orbit coupling. The learned potentials PET-MAD-S 1.6 and PET-OMat-S 1.0 proposed starting structures, and give none of the values. r²SCAN relaxed them with quicker settings: a 2×2×2 k-mesh, a smearing of 0.2 eV, coarser grids, larger cores for a host's late metals, and plane waves that fade out around 390 eV. r²SCAN's energies are single points at those structures, on a 5×5×5 mesh (interpolated from a coarser one) with that cutoff at 510 eV and a search for lower electronic and magnetic states, and are extrapolated from a smearing of 0.1 eV to none. PBEsol, RPBE and optB86b-vdW gave single points on the coarse mesh, with spin only where r²SCAN has moments and with those structures stretched to each one's own lattice, and take r²SCAN's correction for the mesh. HSE06 did likewise at r²SCAN's lattice, for r²SCAN's lowest form and highest saddle alone, though a hybrid on so coarse a mesh is unreliable in a conductor. Tantalum has 13 valence electrons.", "search": "As the barrier was high, each potential first led a narrow search of its own. Since a low form had been set aside, a wider search let a displaced atom go about 6.2 Å from the guest, in place of 4.7. That one is kept, and with the quicker settings its highest saddle lay 0.71 eV lower in r²SCAN. In it the potential found 22 forms and tried 113 paths between them. Over all the searches, r²SCAN made 70 relaxations, screened the saddles that could matter by single points, and made 36 climbing-image elastic bands, from bent starts. No saddle's vibrations were calculated. The search lets the guest push out a host atom that stays near, but adds no other defect to the ideal crystal. This is diffusion through the perfect lattice, while in a real film grain boundaries are often much faster.", "definitions": "The migration barrier is the highest saddle of the lowest path found on which the guest can travel without end, over the defect's lowest form. The highest saddle over the guest's own element is the solution energy plus the barrier. The guest comes from face-centred cubic Ag. A relaxation volume is by how much the defect would swell the crystal at a fixed shape (which the bulk modulus also assumes), and directions are on the conventional cell's three axes.", "known_errors": "Interstitials' barriers in compounds haven't been checked against measurements. In tests, a final mesh 1.6 times as dense moved 9 barriers by 0.01 eV on average (0.4% of their size, and 0.03 eV at most), and 21 vacancies' formation energies by 0.03 eV on average (1.4% of their size, and 0.13 eV at most). Cells of twice the size moved 14 barriers by 0.09 eV on average (3.0% of their size, and 0.39 eV at most), and 12 vacancies' formation energies by 0.07 eV on average (2.3% of their size, and 0.29 eV at most). VASP in our DFT code's place moved 7 barriers by 0.01 eV on average (0.3% of their size, and 0.02 eV at most), and 4 vacancies' formation energies by 0.01 eV on average (0.3% of their size, and 0.02 eV at most). The search can miss a lower path or form. Of 53 routes that a test searched again, twice as hard and with other potentials, 4 ended with a saddle or a resting form over 0.1 eV lower, and 2 with one that much higher, by up to 23% of the barrier. ", "host": {"name": "Ta₄N₅", "structure": "rock salt with ordered vacancies on a fifth of the metal sites", "space_group": "I4/m (87)", "r²SCAN lattice constants, Å": [6.864, 6.864, 4.267], "r²SCAN bulk modulus, GPa": 311, "supercell": "135 sites, at least 12.6 Å from their images", "formation energy, eV per atom": {"r²SCAN": -1.26, "PBEsol": -1.26, "RPBE": -0.89, "optB86b-vdW": -1.26}, "r²SCAN mean Bader charges, e": {"Ta": 2.19, "N": -1.75}, "r²SCAN chemical potentials, in eV from the pure elements'": {"Ta-rich": {"Ta": 0.0, "N": -2.27}, "N-rich (where Ta vacancies cost nothing)": {"Ta": -1.96, "N": -0.7}}}, "values": {"migration barrier, eV": {"r²SCAN": 3.96, "PBEsol": 4.45, "RPBE": 3.82, "optB86b-vdW": 4.21, "HSE06": 4.01}, "solution energy, eV": {"r²SCAN": 4.45, "PBEsol": 4.37, "RPBE": 4.62, "optB86b-vdW": 4.33}, "highest saddle over the guest's own element, eV": {"r²SCAN": 8.41, "PBEsol": 8.82, "RPBE": 8.44, "optB86b-vdW": 8.54}, "directions": "That barrier is for travel along [0 0 1] or any equivalent.", "migration barrier in all three dimensions (an upper bound), eV": {"r²SCAN": 4.53, "PBEsol": 4.84, "RPBE": 4.33, "optB86b-vdW": 4.67}, "agreement": "r²SCAN, PBEsol, RPBE and optB86b-vdW put the migration barrier from 3.82 to 4.45 eV, a spread of 16% of r²SCAN's value."}, "rates": {"about": "Each is log₁₀ of a rate in s⁻¹, as ν exp(−E/kT) with that functional's energy. ν is 3 THz, the frequency in a sine-shaped well of the limiting hop's r²SCAN height, length and mass. That leaves out the entropy and the number of equivalent hops, which can add two or more decades, and an error of 0.1 eV is 0.75 decades at 400 °C.", "one interstitial's passages over the highest saddle": {"100 °C": {"r²SCAN": -41.0, "PBEsol": -47.6, "RPBE": -39.1, "optB86b-vdW": -44.4}, "400 °C": {"r²SCAN": -17.2, "PBEsol": -20.8, "RPBE": -16.1, "optB86b-vdW": -19.1}, "800 °C": {"r²SCAN": -6.1, "PBEsol": -8.4, "RPBE": -5.5, "optB86b-vdW": -7.3}}}, "the lowest form, in r²SCAN": {"form": "The guest lies off the sites, 2.13 Å from the nearest.", "guest's nearest atoms' distances, Å": {"N": [2.29, 2.29, 2.33, 2.33, 2.34, 2.34]}, "guest's Bader charge, e": 0.5, "guest's Bader volume, Å³": 12.7, "guest's moment, μB": 0.0, "relaxation volume, Å³": 10.3, "atoms around the guest (x y z from it, Å)": "N 0.00 0.00 2.29; N 0.00 0.00 -2.29; N -2.23 0.69 0.00; N -0.68 -2.23 0.00; N 0.69 2.23 0.00; N 2.23 -0.69 0.00; Ta -1.96 0.74 2.22; Ta -0.74 -1.96 2.23; Ta 1.96 -0.74 -2.23; Ta -0.74 -1.96 -2.23; Ta -1.96 0.74 -2.23; Ta 0.75 1.96 2.23; Ta 0.75 1.97 -2.23; Ta 1.97 -0.74 2.23; Ta -2.80 -1.54 0.00; Ta 1.55 -2.80 0.00; Ta -1.54 2.80 0.00; Ta 2.80 1.54 0.00"}, "the highest saddle, in r²SCAN": {"on a hop in which": "an atom of Ta moves 2.86 Å", "guest's nearest atoms' distances, Å": {"N": [2.12, 2.18, 2.35, 2.35, 2.55, 2.68]}, "guest's Bader charge, e": 0.53, "guest's Bader volume, Å³": 13.7, "guest's moment, μB": 0.0, "relaxation volume, Å³": 19.3, "atoms around the guest (x y z from it, Å)": "N 0.27 0.41 2.06; N -0.59 -2.00 -0.66; N -2.06 0.93 -0.61; N 2.25 -0.41 -0.52; N 0.72 2.40 -0.50; N 0.07 0.27 -2.67; Ta 2.18 -0.67 1.73; Ta -2.19 1.14 1.48; Ta -2.63 -1.28 -0.44; Ta 1.57 -2.54 -0.53; Ta 0.94 2.35 1.72; N -2.58 -0.97 1.72; Ta -0.65 -1.71 -2.75; N 1.46 -2.56 1.59; Ta 2.85 1.75 -0.54; Ta 1.99 -0.51 -2.71; Ta -1.44 3.04 -0.53; Ta -1.86 0.99 -2.68; Ta -0.88 -0.36 3.36"}, "path": {"about": "Energies here are r²SCAN's with the quicker settings, over form A, which is the lowest with the final ones. These hops can be repeated without end, and each round advances the guest by 2.13 Å along [0 0 1] on average.", "forms": {"A": {"energy, eV": 0.0, "form": "The guest lies off the sites, 2.13 Å from the nearest."}, "B": {"energy, eV": 1.57, "form": "The guest is on a site of Ta, 0.32 Å from its centre. Empty or shared site: Ta (3.2 Å from the guest). An atom of Ta (3.0 Å from the guest) lies off the sites, 2.08 Å from an atom of N. An atom of Ta (3.2 Å from the guest) lies off the sites, 2.06 Å from an atom of N."}, "C": {"energy, eV": 1.74, "form": "The guest lies off the sites, 1.89 Å from the nearest. Empty or shared sites: Ta (2.5 Å from the guest), Ta (4.9 Å from the guest). An atom of Ta (4.1 Å from the guest) lies off the sites, 2.0 Å from an atom of N. An atom of Ta (4.7 Å from the guest) lies off the sites, 2.03 Å from an atom of N."}, "D": {"energy, eV": 1.02, "form": "The guest lies off the sites, 1.84 Å from the nearest. Empty or shared site: Ta (2.6 Å from the guest). An atom of Ta (4.9 Å from the guest) lies off the sites, 2.15 Å from an atom of N."}, "E": {"energy, eV": 0.78, "form": "The guest is on a site of Ta, 0.29 Å from its centre. An atom of Ta (3.3 Å from the guest) lies off the sites, 2.16 Å from an atom of N."}}, "hops": [{"from": "B", "to": "C", "in which": "the guest moves 2.21 Å", "top, eV": 2.15}, {"from": "C", "to": "D", "in which": "an atom of Ta moves 2.86 Å", "top, eV": 3.87}, {"from": "D", "to": "E", "in which": "the guest moves 2.38 Å", "top, eV": 1.53}, {"from": "E", "to": "D", "in which": "the guest moves 2.38 Å", "top, eV": 1.53}, {"from": "D", "to": "C", "in which": "an atom of Ta moves 2.86 Å", "top, eV": 3.87}, {"from": "C", "to": "B", "in which": "the guest moves 2.21 Å", "top, eV": 2.15}, {"from": "B", "to": "B", "in which": "the guest moves 3.4 Å", "top, eV": 2.41}]}, "run_times": ["r²SCAN relaxation of the perfect supercell, in our DFT code (135 atoms): 188 s on 16 vCPUs (AMD EPYC).", "r²SCAN single points at the full cutoff, on the fine mesh with a search for lower electronic states, and on the coarse mesh, in our DFT code, 4 runs (135 to 136 atoms): 647 to 2,507 s each on 16 vCPUs (AMD EPYC, Intel Xeon).", "single points in PBEsol, RPBE, optB86b-vdW, in our DFT code, 2 runs (135 to 136 atoms): 196 to 775 s each on 8 vCPUs (AMD EPYC, Intel Xeon).", "relaxations of a reference crystal or molecule in each functional, in our DFT code, 8 runs (1 to 9 atoms): 5 to 170 s each on 8 vCPUs (AMD EPYC).", "a search for forms and paths with the learned potential PET-MAD-S 1.6, which only proposes structures, 2 runs (136 atoms): 4,504 to 6,044 s each on 8 vCPUs (AMD EPYC).", "a stretch of the search for the lowest path, which is many r²SCAN relaxations and elastic bands, in our DFT code, 13 runs (136 atoms): 162 to 5,384 s each on 16 vCPUs (AMD EPYC, Intel Xeon).", "a search for forms and paths with the learned potential PET-OMat-S 1.0, which only proposes structures (136 atoms): 5,275 s on 8 vCPUs (Intel Xeon).", "single points in HSE06, in our DFT code (136 atoms): 62 s on one H100."]}